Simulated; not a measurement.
{"material": "P-43m Cu₃NbSe₄(110) on P-4m2 AlInP₂(112) [zincblende (110)]", "family": "junctions of semiconductors and insulators", "design": {"substrate": "AlInP2", "film": "Cu3NbSe4", "fit": 1}, "method": "One abrupt interface between two stoichiometric slabs in vacuum, at 0 K, with the film strained to the substrate. Indices are on the axes of each space group's standard setting. Each crystal was relaxed beforehand in r²SCAN+rVV10 in VASP. The learned potential PET-MAD ranked its faces and endings, and with D3 chose the arrangement, and but for magnetic metals and some other magnets set the film's thinning and inner displacements and each slab's far face, which DFT holds as they are. r²SCAN+rVV10 in our DFT code (PAW, 480 eV, dipole correction) relaxed up to 6 Å on each side of the interface, and the same atoms of each slab alone, for up to three pairs of endings. The values are those of the pair with the highest work of separation less the cost of its two cuts, which is the potential's less what the bare slabs gain in DFT. That pair's bare film is then compared, by its shape, with a table, made once beforehand, of the substrates that this library's calculations relaxed for the same cut of its face. Here the most like of them lies clearly above the lowest in a cell that tiles this one, of those with no more paired anions. So the film is also started from that lowest slab, strained to fit, and relaxed and run in the same way as the search's. It ends 0.12 J/m² lower, so the work of separation, the film's bare levels and the dipole are that film's. The field that carries the film's band edges to the interface in the joined cell is still fitted with the search's own film. Band edges are those of the unstrained bulk crystals in HSE06, plus any spin–orbit shift, lined up by the atoms' potentials in each slab's middle, and followed to the interface along any field there. The spin–orbit shifts of AlInP₂ and Cu₃NbSe₄ are from r²SCAN in VASP.", "check_against_measurements": {"summary": "The valence offsets were compared with published measurements on 103 pairs, whatever face was measured, and the conduction offsets on 40, many of them derived from measured gaps. They were 0.91 and 0.93 eV off (root mean square). Half of the valence offsets were within 0.38 eV, but 19 missed by over 1 eV, and the worst by 3.9 eV. Sorted afterwards, those with a face that is said to be made neutral by a partly filled plane, or with a warning of a field, did no better than predicting no change, and those with a gap of over 6 eV were about 1.2 eV off. The work and the dipole are unchecked. About a fifth of the library was added after this comparison: most of its magnets, ordered alloys and semimetals, every crystal of over 24 atoms, and those with Pr, Nd or a noble gas.", "properties": {"valence offset": {"bar": "missed, with a mean error in a change of 0.92 eV, against a bar of 0.35 and 1.76 for predicting no change", "least_change_taken_as_resolved": "0.95 eV"}, "conduction offset": {"bar": "missed, with a mean error in a change of 0.70 eV, against a bar of 0.35 and 1.42 for predicting no change", "least_change_taken_as_resolved": "0.95 eV"}}}, "warnings": ["AlInP₂ is a small ordered cell, which stands for a crystal whose mixed atoms are usually disordered. Its gap and band edges may differ from a random one's by a few tenths of an eV.", "Nothing tests how far the two crystals would react in time, or whether this interface could be grown. Other faces, endings or oxygen contents can give very different values."], "caution": "Some of these results are doubtful; see the notes after them.", "substrate": {"formula": "AlInP2", "space_group": "P-4m2", "lattice_lengths_A": [4.0, 4.0, 5.688], "face": "(112)", "cells_in_the_ending": 1, "outer_planes_before_relaxing": "AlInP₂, AlInP₂ at 2.1 Å", "on_the_relaxed_bare_face": "each element's outermost atom lies at a depth of 0.0 Å for P, 0.7 Å for In and 0.7 Å for Al", "hse06_gap_eV": 2.19, "r2scan_rvv10_gap_without_spin_orbit_coupling_eV": 1.84, "spin_orbit_coupling_included": true, "bare_ionisation_energy_eV": 5.84, "bare_electron_affinity_eV": 3.65}, "film": {"formula": "Cu3NbSe4", "space_group": "P-43m", "lattice_lengths_A": [5.622, 5.622, 5.622], "face": "(110)", "cells_in_the_ending": 1, "outer_planes_before_relaxing": "CuSe, CuNbSe₂ at 2.0 Å (the cut goes through a plane of Cu₂Se₂, and leaves it partly filled, with CuSe)", "on_the_relaxed_bare_face": "each element's outermost atom lies at a depth of 0.0 Å for Se, 1.8 Å for Nb and 2.0 Å for Cu", "note": "The lattice lengths are the unstrained crystal's, and the bare levels the strained film's.", "hse06_gap_eV": 2.15, "r2scan_rvv10_gap_without_spin_orbit_coupling_eV": 1.51, "spin_orbit_coupling_included": true, "bare_ionisation_energy_eV": 7.08, "bare_electron_affinity_eV": 4.93}, "fit": "1 cell of Cu₃NbSe₄(110) on 1 of AlInP₂(112), with [001] along [1-10], in 45.4 Å² and 84 atoms; the film is strained by +0.9% and +0.6% in the plane and −0.5% along its normal", "values": {"valence_offset_eV": 0.03, "conduction_offset_eV": -0.01, "work_of_separation_J_per_m2": 0.78, "shortest_distance_across_A": 2.2, "interface_dipole_eV": 1.27, "alignment": "between types I and II, as the two conduction edges are nearly level"}, "standard_errors": {}, "definitions": {"valence_offset_eV": "The film's valence edge less the substrate's.", "conduction_offset_eV": "The film's conduction edge less the substrate's.", "work_of_separation_J_per_m2": "The energy to part the interface into two relaxed slabs, with the film still strained.", "shortest_distance_across_A": "The shortest distance between an atom of the substrate and one of the film.", "interface_dipole_eV": "How far joining raises the film's levels against the substrate's, from where a common vacuum level puts them."}, "search": ["the learned potential PET-MAD, with D3's dispersion, relaxed 32 placings, and has a work of separation of 0.90 J/m² for this one, against its own bare slabs", "AlInP₂ ends, before relaxing and in one cell of its face, in AlInP₂, AlInP₂ at 2.1 Å", "Cu₃NbSe₄ ends, before relaxing and in one cell of its face, in CuSe, CuNbSe₂ at 2.0 Å (the cut goes through a plane of Cu₂Se₂, and leaves it partly filled, with CuSe)", "AlInP₂'s indices are on its ordered cell's axes, and its (112) is the (110) face of its parent zincblende"], "other_endings": [], "bonding": "shortest distance across 2.20 Å (Cu–P, the film's atom first); contacts within 1.17 times their covalent radii and 0.7 Å of both atoms' shortest: Cu–P 2.2 per nm² at 2.20 Å, Se–Al 2.2 per nm² at 2.53 Å", "structure": {"cell_A": [[5.656, 0.0, 0.0], [0.0, 8.022, 0.0], [0.0, 0.0, 56.0]], "symbols": "P In Al P P In Al P P In Al P P In Al P P In Al P P In Al P P In Al P P In Al P P In Al P Se Cu Cu Nb Se Se Se Cu Cu Se Cu Nb Se Se Se Cu Cu Se Cu Nb Se Se Se Cu Cu Se Cu Nb Se Se Se Cu Cu Se Cu Nb Se Se Se Cu Cu Se Cu Nb Se Se Cu Se", "substrate_atoms": 36, "positions_from_the_learned_potential_A": [[4.18, 5.84, 6.99], [5.26, 7.99, 7.67], [5.23, 3.91, 7.71], [3.98, 2.04, 7.15], [1.39, 3.85, 9.19], [2.83, 5.94, 9.16], [2.82, 1.95, 9.21], [1.42, 0.02, 9.38], [4.22, 1.86, 11.16], [5.63, 3.96, 11.31], [5.64, 7.96, 11.3], [4.2, 6.05, 11.33], [1.41, 7.88, 13.19], [2.83, 1.95, 13.28], [2.83, 5.96, 13.28], [1.41, 4.05, 13.37], [4.24, 5.88, 15.19], [5.66, 7.98, 15.28], [-0.0, 3.97, 15.28], [4.24, 2.05, 15.37], [1.41, 3.89, 17.2], [2.83, 5.98, 17.29], [2.83, 1.97, 17.29], [1.41, 0.06, 17.38], [4.22, 1.88, 19.21], [5.65, 3.96, 19.28], [5.65, 7.99, 19.27], [4.24, 6.07, 19.39], [1.44, 7.91, 21.18], [2.87, 2.0, 21.38], [2.8, 5.96, 21.3], [1.4, 4.06, 21.38], [4.11, 5.9, 23.27], [5.33, 0.03, 22.94], [5.47, 3.96, 23.14], [4.14, 2.08, 23.57], [1.16, 0.02, 49.01], [2.42, 1.89, 48.54], [5.48, 7.84, 47.0], [2.66, 7.8, 47.05], [4.09, 1.84, 46.92], [4.08, 5.85, 47.06], [1.24, 3.8, 45.06], [2.7, 5.79, 45.07], [2.6, 1.77, 45.01], [1.26, 7.77, 45.04], [5.49, 3.8, 43.07], [2.65, 3.8, 43.07], [4.07, 5.79, 43.06], [4.08, 1.81, 43.07], [1.24, 7.81, 41.11], [2.65, 1.79, 41.09], [2.64, 5.8, 41.08], [1.24, 3.8, 41.07], [5.49, 7.81, 39.11], [2.65, 7.81, 39.11], [4.07, 1.78, 39.11], [4.08, 5.82, 39.11], [1.24, 3.8, 37.15], [2.65, 5.8, 37.13], [2.64, 1.79, 37.13], [1.24, 7.81, 37.11], [5.49, 3.8, 35.15], [2.65, 3.8, 35.15], [4.07, 5.79, 35.15], [4.08, 1.81, 35.15], [1.24, 7.81, 33.19], [2.65, 1.79, 33.17], [2.64, 5.8, 33.17], [1.24, 3.8, 33.15], [5.49, 7.81, 31.2], [2.65, 7.81, 31.19], [4.07, 1.78, 31.19], [4.08, 5.82, 31.2], [1.22, 3.79, 29.25], [2.61, 5.78, 29.25], [2.64, 1.81, 29.23], [1.24, 7.81, 29.2], [5.42, 3.82, 27.3], [2.61, 3.79, 27.23], [4.03, 5.8, 27.27], [4.02, 1.85, 27.25], [3.02, 5.47, 25.13], [1.16, 3.97, 25.25]], "relaxed_positions_A": [[4.18, 5.84, 6.99], [5.26, 7.99, 7.67], [5.23, 3.91, 7.71], [3.98, 2.04, 7.15], [1.39, 3.85, 9.19], [2.83, 5.94, 9.16], [2.82, 1.95, 9.21], [1.42, 0.02, 9.38], [4.22, 1.86, 11.16], [5.63, 3.96, 11.31], [5.64, 7.96, 11.3], [4.2, 6.05, 11.33], [1.41, 7.88, 13.19], [2.83, 1.95, 13.28], [2.83, 5.96, 13.28], [1.41, 4.05, 13.37], [4.24, 5.88, 15.19], [5.66, 7.98, 15.28], [0.0, 3.97, 15.28], [4.24, 2.05, 15.37], [1.41, 3.89, 17.2], [2.83, 5.98, 17.29], [2.83, 1.97, 17.29], [1.41, 0.06, 17.38], [4.22, 1.87, 19.22], [5.65, 3.96, 19.28], [5.65, 8.0, 19.28], [4.24, 6.07, 19.39], [1.44, 7.91, 21.19], [2.88, 1.99, 21.39], [2.81, 5.97, 21.31], [1.41, 4.06, 21.38], [4.11, 5.9, 23.29], [5.35, 0.04, 22.98], [5.48, 3.95, 23.12], [4.15, 2.09, 23.59], [1.15, 0.02, 49.03], [2.4, 1.89, 48.55], [5.46, 7.84, 47.01], [2.64, 7.8, 47.06], [4.07, 1.84, 46.93], [4.06, 5.86, 47.07], [1.22, 3.8, 45.07], [2.68, 5.79, 45.08], [2.58, 1.77, 45.02], [1.24, 7.77, 45.05], [5.47, 3.81, 43.08], [2.64, 3.8, 43.08], [4.05, 5.8, 43.08], [4.06, 1.81, 43.08], [1.22, 7.81, 41.12], [2.63, 1.8, 41.1], [2.62, 5.81, 41.1], [1.22, 3.8, 41.08], [5.47, 7.82, 39.12], [2.64, 7.81, 39.12], [4.05, 1.79, 39.12], [4.06, 5.82, 39.12], [1.22, 3.8, 37.16], [2.63, 5.81, 37.14], [2.62, 1.8, 37.14], [1.22, 7.81, 37.12], [5.47, 3.81, 35.16], [2.64, 3.8, 35.16], [4.05, 5.8, 35.16], [4.06, 1.81, 35.17], [1.22, 7.81, 33.2], [2.63, 1.8, 33.19], [2.62, 5.81, 33.18], [1.22, 3.8, 33.17], [5.47, 7.82, 31.21], [2.64, 7.81, 31.21], [4.05, 1.79, 31.2], [4.06, 5.82, 31.21], [1.21, 3.8, 29.27], [2.6, 5.79, 29.24], [2.63, 1.81, 29.24], [1.22, 7.82, 29.21], [5.42, 3.83, 27.31], [2.6, 3.79, 27.25], [4.03, 5.8, 27.27], [4.02, 1.85, 27.27], [3.01, 5.49, 25.14], [1.18, 3.97, 25.26]], "largest_force_eV_per_A": 0.019}, "notes_on_the_results": {"warnings": ["Cu₃NbSe₄'s bare levels, and so the dipole, are those of its partly filled plane, and may be far from a real surface's. So may the line-up, where the crystals hardly bond.", "Alone, the slab of Cu₃NbSe₄ has rearranged, moving an atom of Cu by 3.9 Å. Its bare levels are that slab's, and the work is measured against it.", "The joined cell is the search's own, and wasn't started again from the lower bare film, so it may not be the lowest. A lower one would have a higher work, and could have another line-up and dipole.", "The comparison with measurements had each search's own bare slabs and joined cell, so it doesn't test a work that is found this way."]}, "run_times": ["structure search with the learned potential PET-MAD and D3 (84 atoms): 205 s on 16 vCPUs (AMD EPYC).", "r²SCAN+rVV10 potentials and edges of a bulk crystal in our DFT code, 2 runs (4 to 8 atoms): 5 to 6 s each on 16 vCPUs (AMD EPYC).", "HSE06 band edges of a bulk crystal in our DFT code, 2 runs (4 to 8 atoms): 7 to 23 s each on 16 vCPUs (AMD EPYC).", "r²SCAN+rVV10 relaxation of a slab in our DFT code, 3 runs (36 to 84 atoms): 40 to 276 s each on 16 vCPUs (Intel Xeon).", "r²SCAN+rVV10 single point of a slab in our DFT code, 3 runs (36 to 84 atoms): 36 to 210 s each on 16 vCPUs (Intel Xeon).", "r²SCAN+rVV10 relaxation of the film that starts from the table's slab in our DFT code (48 atoms): 75 s on 16 vCPUs (Intel Xeon).", "r²SCAN+rVV10 single point of the film that starts from the table's slab in our DFT code (48 atoms): 93 s on 16 vCPUs (Intel Xeon).", "HSE06 band edges of AlInP₂, at listed points and over the zone, in our DFT code (4 atoms): 9 s on 16 vCPUs (AMD EPYC).", "HSE06 band edges of Cu₃NbSe₄, at listed points and over the zone, in our DFT code (8 atoms): 19 s on 16 vCPUs (AMD EPYC)."]}